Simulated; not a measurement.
{"material": "C2/m MgV₂O₆(001) on Fd-3m Si(110)", "family": "junctions of semiconductors and insulators", "design": {"substrate": "Si", "film": "MgV2O6", "fit": 1}, "method": "One abrupt interface between two stoichiometric slabs in vacuum, at 0 K, with the film strained to the substrate. Indices are on the axes of each space group's standard setting. Each crystal was relaxed beforehand in r²SCAN+rVV10 in VASP. The learned potential PET-MAD ranked its faces and endings, and with D3 chose the arrangement, and but for magnetic metals and some other magnets set the film's thinning and inner displacements and each slab's far face, which DFT holds as they are. r²SCAN+rVV10 in our DFT code (PAW, 480 eV, dipole correction) relaxed up to 6 Å on each side of the interface, and the same atoms of each slab alone, for up to three pairs of endings. The values are those of the pair with the highest work of separation less the cost of its two cuts, which is the potential's less what the bare slabs gain in DFT. Band edges are those of the unstrained bulk crystals in HSE06, plus any spin–orbit shift from r²SCAN in VASP, lined up by the atoms' potentials in each slab's middle, and followed to the interface along any field there.", "check_against_measurements": {"summary": "The valence offsets were compared with published measurements on 103 pairs, whatever face was measured, and the conduction offsets on 40, many of them derived from measured gaps. They were 0.91 and 0.93 eV off (root mean square). Half of the valence offsets were within 0.38 eV, but 19 missed by over 1 eV, and the worst by 3.9 eV. Sorted afterwards, those with a face that is said to be made neutral by a partly filled plane, or with a warning of a field, did no better than predicting no change, and those with a gap of over 6 eV were about 1.2 eV off. The work and the dipole are unchecked. About a fifth of the library was added after this comparison: most of its magnets, ordered alloys and semimetals, every crystal of over 24 atoms, and those with Pr, Nd or a noble gas.", "properties": {"valence offset": {"bar": "missed, with a mean error in a change of 0.92 eV, against a bar of 0.35 and 1.76 for predicting no change", "least_change_taken_as_resolved": "0.95 eV"}, "conduction offset": {"bar": "missed, with a mean error in a change of 0.70 eV, against a bar of 0.35 and 1.42 for predicting no change", "least_change_taken_as_resolved": "0.95 eV"}}}, "known_limit": "Our DFT code often warns that a k-mesh, which is shifted off Γ, lacks the crystal's symmetry. For 107 bulk crystals with that warning, the HSE06 gaps were within 0.1 eV of VASP's. Its effect on the slabs is untested.", "warnings": ["Nothing tests how far the two crystals would react in time, or whether this interface could be grown. Other faces, endings or oxygen contents can give very different values."], "caution": "Some of these results are doubtful; see the notes after them.", "substrate": {"formula": "Si", "space_group": "Fd-3m", "lattice_lengths_A": [5.431, 5.431, 5.431], "face": "(110)", "cells_in_the_ending": 1, "outer_planes_before_relaxing": "Si₂, Si₂ at 1.9 Å", "hse06_gap_eV": 1.12, "r2scan_rvv10_gap_without_spin_orbit_coupling_eV": 0.72, "spin_orbit_coupling_included": false, "bare_ionisation_energy_eV": 5.51, "bare_electron_affinity_eV": 4.39}, "film": {"formula": "MgV2O6", "space_group": "C2/m", "lattice_lengths_A": [9.242, 3.469, 6.634], "face": "(001)", "cells_in_the_ending": 1, "outer_planes_before_relaxing": "O, V at 0.5 Å, O at 0.9 Å, O at 2.0 Å", "on_the_relaxed_bare_face": "each element's outermost atom lies at a depth of 0.0 Å for O, 0.7 Å for V and 2.9 Å for Mg", "note": "The lattice lengths are the unstrained crystal's, and the bare levels the strained film's.", "hse06_gap_eV": 3.98, "r2scan_rvv10_gap_without_spin_orbit_coupling_eV": 2.85, "spin_orbit_coupling_included": false, "bare_ionisation_energy_eV": 8.13, "bare_electron_affinity_eV": 4.15}, "fit": "4 cells of MgV₂O₆(001) on 3 of Si(110), with [010] along [1-1-2], in 62.6 Å² and 186 atoms; the film is strained by +1.8% and −4.1% in the plane and +2.8% along its normal", "values": {"valence_offset_eV": -2.86, "conduction_offset_eV": 0.01, "work_of_separation_J_per_m2": 0.8, "shortest_distance_across_A": 1.73, "interface_dipole_eV": -0.24, "alignment": "between types I and II, as the two conduction edges are nearly level"}, "standard_errors": {}, "definitions": {"valence_offset_eV": "The film's valence edge less the substrate's.", "conduction_offset_eV": "The film's conduction edge less the substrate's.", "work_of_separation_J_per_m2": "The energy to part the interface into two relaxed slabs, with the film still strained.", "shortest_distance_across_A": "The shortest distance between an atom of the substrate and one of the film.", "interface_dipole_eV": "How far joining raises the film's levels against the substrate's, from where a common vacuum level puts them."}, "search": ["the learned potential PET-MAD, with D3's dispersion, relaxed 32 placings, and has a work of separation of 0.93 J/m² for this one", "Si ends, before relaxing and in one cell of its face, in Si₂, Si₂ at 1.9 Å", "MgV₂O₆ ends, before relaxing and in one cell of its face, in O, V at 0.5 Å, O at 0.9 Å, O at 2.0 Å", "the far face of Si, away from the interface, is capped with hydrogen, which the count of atoms includes"], "other_endings": [], "bonding": "shortest distance across 1.73 Å (O–Si, the film's atom first); contacts within 1.17 times their covalent radii and 0.7 Å of both atoms' shortest: O–Si 6.4 per nm² at 1.73–1.75 Å", "structure": {"cell_A": [[3.84, 5.431, 0.0], [-7.681, 5.431, 0.0], [0.0, 0.0, 56.0]], "symbols": "Si Si Si Si Si Si Si Si Si Si Si Si Si Si Si Si Si Si Si Si Si Si Si Si H H Si Si Si Si Si Si Si Si Si Si Si Si Si Si Si Si Si Si Si Si Si Si Si Si H H Si Si Si Si Si Si Si Si Si Si Si Si Si Si Si Si Si Si Si Si Si Si Si Si H H O V O O Mg O O V O O V O O Mg O O V O O V O O Mg O O V O O V O O Mg O O V O O V O O Mg O O V O O V O O Mg O O V O O V O O Mg O O V O O V O O Mg O O V O O V O O Mg O O V O O V O O Mg O O V O O V O O Mg O O V O O V O O Mg O O V O", "substrate_atoms": 78, "positions_from_the_learned_potential_A": [[-3.83, 6.79, 8.03], [-1.91, 5.45, 8.03], [-5.75, 4.08, 9.93], [-3.83, 8.15, 9.93], [-3.84, 6.79, 11.85], [-1.92, 5.44, 11.85], [-1.92, 9.5, 13.76], [-3.84, 8.15, 13.76], [-3.84, 6.79, 15.68], [-1.92, 5.43, 15.68], [-5.76, 4.07, 17.6], [-3.84, 8.15, 17.6], [-3.84, 6.79, 19.52], [-1.92, 5.43, 19.52], [-1.92, 9.5, 21.44], [-3.84, 8.15, 21.44], [-3.84, 6.79, 23.36], [-1.92, 5.43, 23.36], [-1.92, 9.5, 25.29], [-3.85, 8.17, 25.26], [-3.87, 6.8, 27.16], [-1.95, 5.48, 27.1], [-1.72, 9.28, 28.99], [-3.84, 8.13, 29.09], [-3.83, 7.65, 6.82], [-1.91, 4.58, 6.82], [0.01, 1.35, 8.03], [-5.75, 5.45, 8.03], [1.93, 4.08, 9.93], [0.01, 2.72, 9.93], [0.0, 1.36, 11.85], [-5.76, 5.44, 11.85], [1.92, 4.07, 13.76], [0.0, 2.72, 13.76], [0.0, 1.36, 15.68], [-5.76, 5.43, 15.68], [1.92, 4.07, 17.6], [0.0, 2.72, 17.6], [-0.0, 1.36, 19.52], [-5.76, 5.43, 19.52], [1.92, 4.07, 21.44], [0.0, 2.72, 21.44], [0.0, 1.36, 23.36], [-5.76, 5.43, 23.36], [1.91, 4.07, 25.28], [-0.0, 2.7, 25.32], [0.01, 1.33, 27.28], [-5.75, 5.41, 27.23], [1.9, 4.14, 29.19], [-0.13, 2.88, 29.05], [0.01, 2.22, 6.82], [-5.75, 4.58, 6.82], [0.01, 6.79, 8.03], [1.93, 5.45, 8.03], [-1.91, 4.08, 9.93], [-3.83, 2.72, 9.93], [0.0, 6.79, 11.85], [1.92, 5.44, 11.85], [-1.92, 4.07, 13.76], [0.0, 8.15, 13.76], [-0.0, 6.79, 15.68], [1.92, 5.43, 15.68], [-1.92, 4.07, 17.6], [-3.84, 2.72, 17.6], [-0.0, 6.79, 19.52], [1.92, 5.43, 19.52], [-1.92, 4.07, 21.44], [-3.84, 2.72, 21.44], [0.0, 6.79, 23.36], [1.92, 5.43, 23.36], [-1.93, 4.06, 25.25], [-0.0, 8.14, 25.26], [-0.0, 6.77, 27.15], [1.91, 5.42, 27.21], [-2.13, 4.0, 28.83], [0.06, 7.81, 29.22], [0.01, 7.65, 6.82], [1.93, 4.58, 6.82], [-4.77, 7.87, 49.18], [-5.52, 6.37, 48.46], [-4.26, 5.48, 47.96], [-6.3, 6.92, 47.08], [-3.33, 4.81, 46.28], [-3.29, 6.82, 45.53], [-5.31, 8.25, 44.57], [-4.01, 7.34, 44.11], [-4.81, 5.86, 43.44], [-2.57, 6.31, 42.79], [-3.35, 4.82, 42.14], [-4.89, 8.01, 41.71], [-4.07, 5.3, 40.7], [-4.02, 7.34, 39.99], [-5.9, 6.67, 39.28], [-3.16, 6.67, 38.28], [-1.82, 5.79, 37.84], [-5.48, 8.38, 37.19], [-5.16, 6.1, 36.54], [-4.02, 7.33, 35.89], [-2.73, 6.44, 35.37], [-4.77, 7.85, 34.48], [2.99, 4.37, 33.83], [-3.61, 5.12, 32.73], [-5.73, 6.68, 32.1], [-4.49, 5.83, 31.5], [-3.52, 7.11, 30.49], [-1.88, 3.8, 49.18], [-2.64, 2.3, 48.46], [-1.38, 1.4, 47.96], [-3.42, 2.85, 47.08], [-0.45, 0.74, 46.28], [-0.41, 2.75, 45.53], [-2.43, 4.18, 44.57], [-1.13, 3.26, 44.11], [-1.93, 1.79, 43.44], [0.31, 2.23, 42.79], [-0.47, 0.74, 42.14], [-2.01, 3.94, 41.71], [-1.19, 1.22, 40.7], [-1.14, 3.27, 39.99], [-3.02, 2.6, 39.28], [-0.28, 2.59, 38.28], [1.06, 1.72, 37.84], [-2.6, 4.3, 37.19], [-2.28, 2.03, 36.54], [-1.18, 3.29, 35.88], [0.11, 2.37, 35.43], [-1.89, 3.82, 34.44], [-1.78, 5.78, 33.7], [-0.78, 0.85, 32.9], [-2.76, 2.36, 32.09], [-1.62, 1.34, 31.55], [-0.33, 2.41, 30.72], [-6.69, 5.16, 49.18], [-3.6, 9.09, 48.46], [-2.34, 8.19, 47.96], [-4.38, 9.64, 47.08], [-1.41, 7.53, 46.28], [-5.21, 4.11, 45.53], [-7.23, 5.54, 44.57], [-5.93, 4.62, 44.11], [-2.89, 8.58, 43.44], [-4.49, 3.59, 42.79], [-1.43, 7.53, 42.14], [-6.81, 5.3, 41.71], [-2.15, 8.01, 40.7], [-5.94, 4.63, 39.99], [-3.98, 9.38, 39.28], [-5.08, 3.95, 38.28], [-3.74, 3.07, 37.84], [-7.4, 5.66, 37.19], [-3.24, 8.82, 36.54], [-5.95, 4.62, 35.9], [-4.65, 3.72, 35.4], [-6.68, 5.13, 34.46], [1.05, 1.68, 33.85], [-1.65, 7.76, 32.75], [-3.83, 9.26, 32.06], [-2.52, 8.47, 31.52], [-5.41, 4.5, 30.6], [0.04, 6.51, 49.18], [-0.72, 5.01, 48.46], [0.54, 4.12, 47.96], [-1.5, 5.56, 47.08], [1.47, 3.46, 46.28], [1.51, 5.47, 45.53], [-0.51, 6.89, 44.57], [0.79, 5.98, 44.11], [-0.01, 4.51, 43.44], [2.23, 4.95, 42.79], [1.45, 3.46, 42.14], [-0.09, 6.65, 41.71], [0.73, 3.94, 40.7], [0.78, 5.98, 39.99], [-1.1, 5.31, 39.28], [1.64, 5.31, 38.28], [2.98, 4.43, 37.84], [-0.68, 7.02, 37.19], [-0.36, 4.75, 36.54], [0.75, 5.99, 35.89], [2.05, 5.08, 35.44], [0.03, 6.5, 34.44], [-3.71, 3.07, 33.75], [1.11, 3.66, 32.94], [-0.9, 5.11, 31.91], [0.32, 4.09, 31.55], [1.67, 5.14, 30.61]], "relaxed_positions_A": [[-3.83, 6.79, 8.03], [-1.91, 5.45, 8.03], [-5.75, 4.08, 9.93], [-3.83, 8.15, 9.93], [-3.84, 6.79, 11.85], [-1.92, 5.44, 11.85], [-1.92, 9.5, 13.76], [-3.84, 8.15, 13.76], [-3.84, 6.79, 15.68], [-1.92, 5.43, 15.68], [-5.76, 4.07, 17.6], [-3.84, 8.15, 17.6], [-3.84, 6.79, 19.52], [-1.92, 5.43, 19.52], [-1.92, 9.5, 21.44], [-3.84, 8.15, 21.44], [-3.84, 6.79, 23.36], [-1.92, 5.43, 23.36], [-1.92, 9.53, 25.32], [-3.84, 8.18, 25.26], [-3.85, 6.81, 27.15], [-1.96, 5.44, 27.14], [-1.67, 9.26, 28.99], [-3.8, 8.15, 29.1], [-3.83, 7.65, 6.82], [-1.91, 4.58, 6.82], [0.01, 1.35, 8.03], [-5.75, 5.45, 8.03], [1.93, 4.08, 9.93], [0.01, 2.72, 9.93], [0.0, 1.36, 11.85], [-5.76, 5.44, 11.85], [1.92, 4.07, 13.76], [0.0, 2.72, 13.76], [0.0, 1.36, 15.68], [-5.76, 5.43, 15.68], [1.92, 4.07, 17.6], [0.0, 2.72, 17.6], [0.0, 1.36, 19.52], [-5.76, 5.43, 19.52], [1.92, 4.07, 21.44], [0.0, 2.72, 21.44], [0.0, 1.36, 23.36], [-5.76, 5.43, 23.36], [1.92, 4.06, 25.28], [-0.01, 2.71, 25.32], [-0.02, 1.39, 27.32], [-5.77, 5.46, 27.29], [1.89, 4.12, 29.19], [-0.25, 3.01, 29.08], [0.01, 2.22, 6.82], [-5.75, 4.58, 6.82], [0.01, 6.79, 8.03], [1.93, 5.45, 8.03], [-1.91, 4.08, 9.93], [-3.83, 2.72, 9.93], [0.0, 6.79, 11.85], [1.92, 5.44, 11.85], [-1.92, 4.07, 13.76], [0.0, 8.15, 13.76], [0.0, 6.79, 15.68], [1.92, 5.43, 15.68], [-1.92, 4.07, 17.6], [-3.84, 2.72, 17.6], [0.0, 6.79, 19.52], [1.92, 5.43, 19.52], [-1.92, 4.07, 21.44], [-3.84, 2.72, 21.44], [0.0, 6.79, 23.36], [1.92, 5.43, 23.36], [-1.94, 4.06, 25.26], [-0.01, 8.14, 25.26], [-0.01, 6.72, 27.1], [1.93, 5.42, 27.2], [-2.22, 4.28, 29.13], [0.16, 7.86, 29.08], [0.01, 7.65, 6.82], [1.93, 4.58, 6.82], [-4.69, 7.83, 49.15], [-5.44, 6.33, 48.42], [-4.19, 5.43, 47.92], [-6.23, 6.88, 47.04], [-3.25, 4.77, 46.25], [-3.21, 6.78, 45.5], [-5.24, 8.21, 44.53], [-3.94, 7.3, 44.08], [-4.73, 5.82, 43.4], [-2.49, 6.27, 42.76], [-3.27, 4.78, 42.1], [-4.81, 7.97, 41.68], [-3.99, 5.26, 40.66], [-3.95, 7.3, 39.96], [-5.82, 6.63, 39.25], [-3.08, 6.63, 38.24], [-1.75, 5.75, 37.81], [-5.4, 8.33, 37.15], [-5.08, 6.06, 36.51], [-3.93, 7.28, 35.84], [-2.64, 6.38, 35.36], [-4.67, 7.79, 34.43], [3.03, 4.36, 33.77], [-3.52, 5.06, 32.73], [-5.63, 6.63, 31.97], [-4.34, 5.77, 31.45], [-3.44, 7.16, 30.48], [-1.81, 3.76, 49.15], [-2.56, 2.25, 48.42], [-1.31, 1.36, 47.92], [-3.35, 2.81, 47.04], [-0.37, 0.7, 46.25], [-0.33, 2.71, 45.5], [-2.36, 4.14, 44.53], [-1.06, 3.22, 44.08], [-1.85, 1.75, 43.4], [0.39, 2.19, 42.76], [-0.39, 0.7, 42.1], [-1.93, 3.9, 41.68], [-1.11, 1.18, 40.66], [-1.07, 3.23, 39.96], [-2.94, 2.55, 39.25], [-0.2, 2.55, 38.24], [1.13, 1.68, 37.81], [-2.52, 4.26, 37.15], [-2.2, 1.99, 36.51], [-1.08, 3.23, 35.83], [0.22, 2.31, 35.39], [-1.8, 3.75, 34.39], [-1.72, 5.77, 33.64], [-0.73, 0.87, 32.92], [-2.83, 2.27, 31.97], [-1.6, 1.29, 31.55], [-0.34, 2.41, 30.73], [-6.61, 5.11, 49.15], [-3.52, 9.04, 48.42], [-2.27, 8.15, 47.92], [-4.31, 9.59, 47.04], [-1.33, 7.49, 46.25], [-5.13, 4.07, 45.5], [-7.16, 5.49, 44.53], [-5.86, 4.58, 44.08], [-2.81, 8.54, 43.4], [-4.41, 3.55, 42.76], [-1.35, 7.49, 42.1], [-6.73, 5.26, 41.68], [-2.07, 7.97, 40.66], [-5.87, 4.58, 39.96], [-3.9, 9.34, 39.25], [-5.0, 3.91, 38.24], [-3.67, 3.03, 37.81], [-7.32, 5.62, 37.15], [-3.16, 8.78, 36.51], [-5.86, 4.57, 35.84], [-4.56, 3.67, 35.36], [-6.58, 5.08, 34.42], [1.12, 1.63, 33.72], [-1.65, 7.75, 32.8], [-3.8, 9.32, 32.03], [-2.49, 8.49, 31.53], [-5.31, 4.41, 30.62], [0.11, 6.47, 49.15], [-0.64, 4.97, 48.42], [0.62, 4.08, 47.92], [-1.43, 5.52, 47.04], [1.55, 3.42, 46.25], [1.59, 5.43, 45.5], [-0.44, 6.85, 44.53], [0.86, 5.94, 44.08], [0.07, 4.47, 43.4], [2.31, 4.91, 42.76], [1.53, 3.42, 42.1], [-0.01, 6.61, 41.68], [0.81, 3.9, 40.66], [0.85, 5.94, 39.96], [-1.02, 5.27, 39.25], [1.72, 5.27, 38.24], [3.05, 4.39, 37.81], [-0.6, 6.98, 37.15], [-0.28, 4.7, 36.51], [0.84, 5.95, 35.84], [2.15, 5.02, 35.43], [0.13, 6.46, 34.41], [-3.66, 3.05, 33.65], [1.19, 3.61, 32.96], [-0.81, 5.11, 31.93], [0.37, 4.05, 31.57], [1.7, 5.1, 30.61]], "largest_force_eV_per_A": 0.035}, "notes_on_the_results": {"warnings": ["Alone, the slab of Si has states deep in its gap, as a face that isn't fully reconstructed does. Its bare levels, the dipole and the work may therefore be far from a real surface's, and so may the line-up where the crystals hardly bond.", "In the slab of MgV₂O₆, the elements' potentials have shifted from the bulk's by amounts that differ by 0.26 eV, and their mean places its edges.", "The joined cell has next to no gap in r²SCAN, so the offsets depend on how the states there are filled."]}, "run_times": ["structure search with the learned potential PET-MAD and D3 (186 atoms): 293 s on 16 vCPUs (AMD EPYC).", "r²SCAN+rVV10 potentials and edges of a bulk crystal in our DFT code, 2 runs (2 to 9 atoms): 5 to 6 s each on 16 vCPUs (AMD EPYC, Intel Xeon).", "HSE06 band edges of a bulk crystal in our DFT code, 2 runs (2 to 9 atoms): 6 to 11 s each on 16 vCPUs (Intel Xeon).", "r²SCAN+rVV10 relaxation of a slab in our DFT code, 3 runs (78 to 186 atoms): 79 to 845 s each on 16 vCPUs (AMD EPYC).", "r²SCAN+rVV10 single point of a slab in our DFT code, 3 runs (78 to 186 atoms): 19 to 141 s each on 16 vCPUs (AMD EPYC)."]}